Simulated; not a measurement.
{"series": "The size of Co on a site of Ga in crystals with a gap, at the charge 0", "what_changes": "the host", "about": "These values are gathered from the members' own records, and the series may have further members that aren't given here. A pair of members is compared in the methods that have both. The methods disagree on it if two put it in opposite orders, each by more than any stated margin, and it's otherwise too close to tell if one is within that margin. Signs are counted likewise. A percentage is null where the mean size is within the margin. Agreement between methods doesn't show that they're right.", "quantities": [{"quantity": "the relaxation volume, in Å³", "methods_and_checks": ["Plane-wave PAW DFT, from supercells' stresses, with each method on its own lattice. Against measurements, and as a share of their mean size, HSE06 missed the volumes of 12 dopants in Si, Ge, GaAs and diamond by 20% on average, the pressure shifts of 16 levels in Si, Ge, GaAs and InP by 19%, and the traceless dipoles of 6 defects in Si and diamond by 26%, with every clear sign right. Most of those levels' shifts are largely the band's own. No other host was checked, and so no oxide or nitride."], "members": [{"member": "crystalline InGaZnO4 with Ga and Zn ordered", "HSE06": 0.2, "DD-r²SCAN": 0.3, "r²SCAN": 0.3}, {"member": "wurtzite GaN", "HSE06": -0.1, "DD-r²SCAN": 0.1, "r²SCAN": -0.1}, {"member": "zinc-blende GaP", "HSE06": -3.0, "DD-r²SCAN": -4.1, "r²SCAN": -6.7}, {"member": "β-Ga2O3", "HSE06": -4.2, "DD-r²SCAN": -2.8, "r²SCAN": -3.3}], "agreement": {"margin": 0.7, "all methods": {"on_each_member's_sign": {"agree": 2, "disagree": 0, "too_close_to_tell": 2}, "on_each_pair's_order": {"agree": 4, "disagree": 1, "too_close_to_tell": 1}}, "DD-r²SCAN against HSE06": {"on_each_member's_sign": {"agree": 2, "disagree": 0, "too_close_to_tell": 2}, "on_each_pair's_order": {"agree": 4, "disagree": 1, "too_close_to_tell": 1}, "mean_difference": 0.15, "mean_absolute_difference_as_percent_of_the_mean_size": 37.3, "mean_absolute_difference_in_changes_between_members_as_percent_of_their_mean_size": 47.2}, "r²SCAN against HSE06": {"on_each_member's_sign": {"agree": 2, "disagree": 0, "too_close_to_tell": 2}, "on_each_pair's_order": {"agree": 4, "disagree": 1, "too_close_to_tell": 1}, "mean_difference": -0.675, "mean_absolute_difference_as_percent_of_the_mean_size": 62.7, "mean_absolute_difference_in_changes_between_members_as_percent_of_their_mean_size": 86.3}}}]}